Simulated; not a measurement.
{"material": "I4₁/a NbO₂(100) on I4/mmm Ba₂ZrO₄(110)", "family": "junctions of semiconductors and insulators", "design": {"substrate": "Ba2ZrO4", "film": "NbO2", "fit": 1}, "method": "One abrupt interface between two stoichiometric slabs in vacuum, at 0 K, with the film strained to the substrate. Indices are on the axes of each space group's standard setting. Each crystal was relaxed beforehand in r²SCAN+rVV10 in VASP. The learned potential PET-MAD ranked its faces and endings, and with D3 chose the arrangement, and but for magnetic metals and some other magnets set the film's thinning and inner displacements and each slab's far face, which DFT holds as they are. r²SCAN+rVV10 in our DFT code (PAW, 480 eV, dipole correction) relaxed up to 6 Å on each side of the interface, and the same atoms of each slab alone, for up to three pairs of endings. The values are those of the pair with the highest work of separation less the cost of its two cuts, which is the potential's less what the bare slabs gain in DFT. Band edges are those of the unstrained bulk crystals in HSE06, plus any spin–orbit shift from r²SCAN in VASP, lined up by the atoms' potentials in each slab's middle, and followed to the interface along any field there.", "check_against_measurements": {"summary": "The valence offsets were compared with published measurements on 103 pairs, whatever face was measured, and the conduction offsets on 40, many of them derived from measured gaps. They were 0.91 and 0.93 eV off (root mean square). Half of the valence offsets were within 0.38 eV, but 19 missed by over 1 eV, and the worst by 3.9 eV. Sorted afterwards, those with a face that is said to be made neutral by a partly filled plane, or with a warning of a field, did no better than predicting no change, and those with a gap of over 6 eV were about 1.2 eV off. The work and the dipole are unchecked. About a fifth of the library was added after this comparison: most of its magnets, ordered alloys and semimetals, every crystal of over 24 atoms, and those with Pr, Nd or a noble gas.", "properties": {"valence offset": {"bar": "missed, with a mean error in a change of 0.92 eV, against a bar of 0.35 and 1.76 for predicting no change", "least_change_taken_as_resolved": "0.95 eV"}, "conduction offset": {"bar": "missed, with a mean error in a change of 0.70 eV, against a bar of 0.35 and 1.42 for predicting no change", "least_change_taken_as_resolved": "0.95 eV"}}}, "known_limit": "Our DFT code often warns that a k-mesh, which is shifted off Γ, lacks the crystal's symmetry. For 107 bulk crystals with that warning, the HSE06 gaps were within 0.1 eV of VASP's. Its effect on the slabs is untested.", "warnings": ["Only those faces of NbO₂ that have small cells were tried, so it may have one of lower energy.", "Nothing tests how far the two crystals would react in time, or whether this interface could be grown. Other faces, endings or oxygen contents can give very different values."], "caution": "Some of these results are doubtful; see the notes after them.", "substrate": {"formula": "Ba2ZrO4", "space_group": "I4/mmm", "lattice_lengths_A": [4.182, 4.182, 13.431], "face": "(110)", "cells_in_the_ending": 1, "outer_planes_before_relaxing": "O, Ba₂ZrO₂ at 1.5 Å, O₂ at 3.0 Å (the cut goes through a plane of O₂, and leaves it partly filled, with O)", "on_the_relaxed_bare_face": "each element's outermost atom lies at a depth of 0.0 Å for O, 1.1 Å for Zr and 1.1 Å for Ba", "hse06_gap_eV": 4.61, "r2scan_rvv10_gap_without_spin_orbit_coupling_eV": 3.61, "spin_orbit_coupling_included": true, "bare_ionisation_energy_eV": 6.25, "bare_electron_affinity_eV": 1.64}, "film": {"formula": "NbO2", "space_group": "I4_1/a", "lattice_lengths_A": [13.685, 13.685, 5.986], "face": "(100)", "cells_in_the_ending": 1, "outer_planes_before_relaxing": "O₄, Nb₈O₈ at 1.5 Å, O₄ at 3.0 Å", "on_the_relaxed_bare_face": "each element's outermost atom lies at a depth of 0.0 Å for O and 1.1 Å for Nb", "note": "The lattice lengths are the unstrained crystal's, and the bare levels the strained film's.", "hse06_gap_eV": 1.52, "r2scan_rvv10_gap_without_spin_orbit_coupling_eV": 0.72, "spin_orbit_coupling_included": true, "bare_ionisation_energy_eV": 5.03, "bare_electron_affinity_eV": 3.51}, "fit": "1 cell of NbO₂(100) on 2 of Ba₂ZrO₄(110), with [001] along [1-10], in 79.4 Å² and 290 atoms; the film is strained by −1.2% and −1.9% in the plane and +1.0% along its normal", "values": {"valence_offset_eV": 2.0, "conduction_offset_eV": -1.1, "work_of_separation_J_per_m2": 1.51, "shortest_distance_across_A": 1.92, "interface_dipole_eV": 0.78, "alignment": "straddling (type I), with the lower conduction edge in NbO₂ and the higher valence edge in NbO₂"}, "standard_errors": {"work_of_separation_J_per_m2": 0.02, "valence_offset_eV": 0.08, "conduction_offset_eV": 0.08, "interface_dipole_eV": 0.05, "shortest_distance_across_A": 0.01}, "definitions": {"valence_offset_eV": "The film's valence edge less the substrate's.", "conduction_offset_eV": "The film's conduction edge less the substrate's.", "work_of_separation_J_per_m2": "The energy to part the interface into two relaxed slabs, with the film still strained.", "shortest_distance_across_A": "The shortest distance between an atom of the substrate and one of the film.", "interface_dipole_eV": "How far joining raises the film's levels against the substrate's, from where a common vacuum level puts them.", "standard_errors": "Rough allowances for tied endings, a field in a slab, charge in r²SCAN's bands or a semimetal's gap on the k-mesh. They aren't statistical, and leave out the method's own error."}, "search": ["the learned potential PET-MAD, with D3's dispersion, relaxed 32 placings of 2 pairs of endings, and has a work of separation of 1.56 J/m² for this one", "Ba₂ZrO₄ ends, before relaxing and in one cell of its face, in O, Ba₂ZrO₂ at 1.5 Å, O₂ at 3.0 Å (the cut goes through a plane of O₂, and leaves it partly filled, with O)", "NbO₂ ends, before relaxing and in one cell of its face, in O₄, Nb₈O₈ at 1.5 Å, O₄ at 3.0 Å"], "other_endings": ["in the same DFT with NbO₂ ending in another arrangement of the same planes, which ranks 0.02 J/m² behind: valence offset +1.84 eV, conduction offset −1.25 eV, dipole +0.67 eV and work of separation 1.56 J/m², with a bare ionisation energy of 5.08 eV for NbO₂ and Nb–O nearest across (its joined cell's furthest atom, of O, moved 0.44 Å; less sure, for next to no gap in the joined cell and states deep in a bare slab's gap)", "another pair of endings ties with the first, in this ranking or in the potential's alone, so its values could have come first"], "bonding": "shortest distance across 1.92 Å (Nb–O, the film's atom first); contacts within 1.17 times their covalent radii and 0.7 Å of both atoms' shortest: Nb–O 2.5 per nm² at 1.92–1.99 Å, O–Ba 11.3 per nm² at 2.72–3.26 Å, Nb–Ba 1.3 per nm² at 3.52 Å", "structure": {"cell_A": [[5.914, 0.0, 0.0], [0.0, 13.431, 0.0], [0.0, 0.0, 61.44]], "symbols": "O Ba Ba Zr O O O O Ba Ba Zr O O O O Ba Ba Zr O O O O Ba Ba Zr O O O O Ba Ba Zr O O O O Ba Ba Zr O O O O Ba Ba Zr O O O O Ba Ba Zr O O O O Ba Ba Zr O O O O Ba Ba Zr O O O O Ba Ba Zr O O O O Ba Ba Zr O O O O Ba Ba Zr O O O O Ba Ba Zr O O O O O O O Nb Nb O O Nb Nb O O Nb Nb O O O O Nb Nb O O O O O O O O Nb Nb O O O O Nb Nb O O Nb Nb O O Nb Nb O O O O O O O O Nb Nb O O Nb Nb O O Nb Nb O O O O Nb Nb O O O O O O O O Nb Nb O O O O Nb Nb O O Nb Nb O O Nb Nb O O O O O O O O Nb Nb Nb Nb O O O O Nb Nb O O O O Nb Nb O O O O O O O O Nb Nb O O O O Nb Nb O O Nb Nb O O Nb Nb O O O O O O O O Nb Nb O O Nb Nb O O Nb Nb O O O O Nb Nb O O O O O O O O Nb Nb O O O O Nb Nb O O Nb Nb O O Nb Nb O O O O", "substrate_atoms": 98, "positions_from_the_learned_potential_A": [[3.99, 0.0, 6.77], [5.79, 4.67, 7.85], [2.83, 2.06, 7.85], [5.64, 0.0, 7.82], [0.18, 2.02, 7.81], [3.14, 4.7, 7.8], [1.61, 0.0, 9.2], [4.59, 13.43, 9.49], [2.97, 4.74, 10.81], [0.01, 1.98, 10.81], [2.93, 13.43, 10.77], [2.96, 2.13, 10.76], [5.91, 4.59, 10.76], [4.44, 0.0, 12.28], [1.48, 0.0, 12.28], [0.0, 4.73, 13.75], [2.96, 1.98, 13.75], [0.0, 0.0, 13.75], [0.0, 2.12, 13.75], [2.96, 4.6, 13.75], [1.48, 0.0, 15.23], [4.44, 0.0, 15.23], [2.96, 4.73, 16.71], [0.0, 1.98, 16.71], [2.96, 0.0, 16.71], [2.96, 2.12, 16.71], [0.0, 4.6, 16.71], [4.44, 0.0, 18.19], [1.48, 0.0, 18.19], [0.0, 4.73, 19.67], [2.96, 1.98, 19.67], [0.0, 0.0, 19.67], [0.0, 2.12, 19.67], [2.96, 4.6, 19.67], [1.48, 0.0, 21.15], [4.44, 0.0, 21.15], [2.96, 4.7, 22.56], [0.0, 2.03, 22.55], [2.95, 0.0, 22.62], [2.96, 2.11, 22.61], [0.0, 4.61, 22.62], [4.59, 0.01, 23.96], [1.79, 13.43, 24.36], [0.06, 4.58, 25.62], [2.99, 2.13, 25.61], [5.89, 0.0, 25.39], [0.18, 2.04, 25.26], [3.11, 4.67, 25.28], [4.49, 13.43, 26.97], [1.03, 6.72, 6.77], [2.83, 11.38, 7.85], [5.79, 8.77, 7.85], [2.68, 6.72, 7.82], [3.14, 8.74, 7.81], [0.18, 11.41, 7.8], [4.57, 6.72, 9.2], [1.64, 6.71, 9.49], [0.02, 11.46, 10.81], [2.97, 8.69, 10.81], [5.88, 6.72, 10.77], [0.0, 8.84, 10.76], [2.95, 11.3, 10.76], [1.48, 6.72, 12.28], [4.44, 6.72, 12.28], [2.96, 11.45, 13.75], [0.0, 8.7, 13.75], [2.96, 6.72, 13.75], [2.96, 8.83, 13.75], [0.0, 11.31, 13.75], [4.44, 6.72, 15.23], [1.48, 6.72, 15.23], [5.91, 11.45, 16.71], [2.96, 8.7, 16.71], [5.91, 6.72, 16.71], [5.91, 8.83, 16.71], [2.96, 11.31, 16.71], [1.48, 6.72, 18.19], [4.44, 6.72, 18.19], [2.96, 11.45, 19.67], [5.91, 8.7, 19.67], [2.96, 6.72, 19.67], [2.96, 8.83, 19.67], [5.91, 11.31, 19.67], [4.44, 6.72, 21.15], [1.48, 6.72, 21.15], [0.01, 11.4, 22.55], [2.97, 8.73, 22.57], [5.9, 6.72, 22.64], [5.91, 8.82, 22.61], [2.96, 11.33, 22.62], [1.62, 6.72, 23.98], [4.72, 6.71, 24.37], [3.0, 11.31, 25.6], [0.05, 8.85, 25.64], [2.91, 6.72, 25.43], [3.12, 8.76, 25.28], [0.17, 11.39, 25.25], [1.51, 6.71, 26.99], [1.66, 6.72, 54.67], [1.62, 0.01, 54.66], [4.57, 6.72, 54.64], [4.63, 0.0, 54.64], [1.73, 3.36, 53.11], [1.56, 10.07, 53.11], [0.13, 2.07, 53.49], [3.16, 8.79, 53.5], [3.09, 6.79, 53.39], [0.18, 0.07, 53.39], [3.16, 11.35, 53.54], [0.13, 4.64, 53.53], [0.16, 6.64, 53.51], [3.12, 13.36, 53.51], [0.12, 11.44, 53.55], [3.17, 4.72, 53.55], [3.17, 2.0, 53.57], [0.12, 8.72, 53.57], [4.67, 10.08, 52.93], [4.53, 3.36, 52.93], [4.61, 6.7, 51.99], [4.58, 13.41, 51.99], [1.61, 6.71, 52.01], [1.67, 13.42, 52.01], [1.58, 3.34, 51.27], [1.7, 10.05, 51.27], [4.6, 3.36, 51.11], [4.6, 10.08, 51.11], [4.43, 13.41, 49.93], [4.77, 6.69, 49.93], [0.1, 8.23, 49.9], [3.16, 1.51, 49.91], [3.15, 11.89, 49.87], [0.14, 5.18, 49.86], [2.93, 3.46, 49.69], [0.35, 10.17, 49.69], [0.16, 12.11, 49.92], [3.12, 5.4, 49.91], [0.32, 3.21, 49.67], [2.97, 9.92, 49.67], [3.14, 8.0, 49.93], [0.15, 1.28, 49.93], [1.51, 6.71, 49.67], [1.77, 13.42, 49.67], [4.6, 3.34, 48.35], [4.6, 10.05, 48.35], [1.61, 3.35, 48.2], [1.68, 10.07, 48.2], [4.63, 0.02, 47.88], [4.57, 6.73, 47.88], [1.64, 0.03, 47.74], [1.64, 6.75, 47.74], [4.76, 10.1, 46.43], [4.44, 3.4, 46.43], [3.09, 8.79, 46.32], [0.19, 2.08, 46.32], [0.0, 0.18, 46.34], [3.28, 6.89, 46.34], [0.18, 4.72, 46.31], [3.1, 11.44, 46.31], [3.3, 13.35, 46.34], [5.9, 6.63, 46.34], [3.04, 4.91, 46.31], [0.23, 11.62, 46.31], [0.25, 8.59, 46.3], [3.04, 1.87, 46.3], [1.78, 3.4, 46.13], [1.5, 10.12, 46.13], [1.63, 0.02, 44.95], [1.65, 6.74, 44.95], [4.65, 0.04, 44.77], [4.55, 6.75, 44.77], [4.55, 10.05, 44.4], [4.65, 3.34, 44.4], [1.65, 10.07, 44.22], [1.63, 3.35, 44.22], [1.51, 6.68, 43.04], [1.78, 13.39, 43.04], [3.02, 1.5, 42.87], [0.25, 8.21, 42.87], [0.23, 5.18, 42.86], [3.07, 11.9, 42.86], [5.89, 10.17, 42.83], [3.31, 3.45, 42.83], [3.1, 5.36, 42.86], [0.18, 12.08, 42.86], [3.28, 9.91, 42.83], [0.0, 3.19, 42.83], [0.19, 1.29, 42.86], [3.1, 8.01, 42.85], [4.44, 13.42, 42.74], [4.76, 6.69, 42.74], [1.64, 10.06, 41.43], [1.64, 3.34, 41.43], [4.57, 10.06, 41.29], [4.63, 3.35, 41.29], [1.68, 6.74, 40.97], [1.61, 0.02, 40.97], [4.6, 6.75, 40.83], [4.6, 0.04, 40.83], [1.8, 3.39, 39.52], [1.48, 10.11, 39.52], [2.96, 6.89, 39.43], [0.33, 0.18, 39.43], [0.14, 2.08, 39.4], [3.14, 8.79, 39.41], [3.14, 11.44, 39.4], [0.15, 4.72, 39.4], [0.34, 6.63, 39.43], [2.94, 13.35, 39.43], [0.08, 11.62, 39.4], [3.18, 4.9, 39.4], [3.21, 1.87, 39.39], [0.09, 8.59, 39.39], [4.74, 10.11, 39.21], [4.46, 3.4, 39.21], [4.59, 6.74, 38.04], [4.61, 0.02, 38.04], [1.69, 6.75, 37.86], [1.59, 0.03, 37.86], [1.59, 3.33, 37.49], [1.69, 10.05, 37.49], [4.61, 3.35, 37.3], [4.59, 10.06, 37.31], [4.46, 13.4, 36.13], [4.74, 6.68, 36.13], [0.07, 8.21, 35.96], [3.21, 1.5, 35.96], [3.19, 11.89, 35.95], [0.11, 5.18, 35.95], [2.94, 3.46, 35.92], [0.35, 10.17, 35.92], [0.15, 12.08, 35.95], [3.14, 5.36, 35.94], [0.32, 3.19, 35.92], [2.96, 9.91, 35.92], [3.15, 8.01, 35.94], [0.14, 1.29, 35.94], [1.48, 6.7, 35.83], [1.8, 13.41, 35.83], [4.6, 3.34, 34.52], [4.6, 10.05, 34.52], [1.61, 3.35, 34.38], [1.68, 10.07, 34.38], [4.63, 0.02, 34.06], [4.57, 6.73, 34.06], [1.64, 0.03, 33.91], [1.64, 6.75, 33.91], [4.72, 10.09, 32.6], [4.45, 3.38, 32.6], [3.08, 8.8, 32.39], [0.18, 2.09, 32.38], [5.9, 0.18, 32.55], [3.24, 6.88, 32.55], [0.16, 4.71, 32.36], [3.11, 11.43, 32.39], [3.34, 13.35, 32.53], [0.01, 6.63, 32.56], [3.08, 4.91, 32.41], [0.18, 11.63, 32.41], [0.21, 8.58, 32.36], [3.06, 1.86, 32.4], [1.81, 3.4, 32.39], [1.46, 10.12, 32.38], [1.66, 0.02, 31.22], [1.69, 6.74, 30.96], [4.68, 0.04, 30.91], [4.55, 6.75, 31.01], [4.52, 10.08, 30.38], [4.54, 3.34, 30.38], [1.65, 10.05, 30.36], [1.6, 3.35, 30.35], [1.51, 6.71, 28.98], [1.78, 13.43, 29.41], [3.02, 1.46, 28.86], [0.13, 8.23, 28.87], [0.12, 5.2, 28.88], [3.02, 11.96, 28.89], [0.04, 10.24, 29.05], [3.02, 3.53, 28.93], [3.26, 5.44, 28.76], [0.3, 12.17, 28.86], [3.02, 9.89, 28.9], [0.03, 3.18, 29.0], [0.3, 1.25, 28.82], [3.26, 7.98, 28.72], [4.44, 13.42, 28.89], [4.78, 6.71, 29.2], [1.58, 10.05, 27.68], [1.57, 3.39, 27.69], [4.56, 10.18, 27.69], [4.54, 3.26, 27.67]], "relaxed_positions_A": [[3.99, 0.0, 6.77], [5.79, 4.67, 7.85], [2.83, 2.06, 7.85], [5.64, 0.0, 7.82], [0.18, 2.02, 7.81], [3.14, 4.7, 7.8], [1.61, 0.0, 9.2], [4.59, 13.43, 9.49], [2.97, 4.74, 10.81], [0.01, 1.98, 10.81], [2.93, 13.43, 10.77], [2.96, 2.13, 10.76], [5.91, 4.59, 10.76], [4.44, 0.0, 12.28], [1.48, 0.0, 12.28], [0.0, 4.73, 13.75], [2.96, 1.98, 13.75], [0.0, 0.0, 13.75], [0.0, 2.12, 13.75], [2.96, 4.6, 13.75], [1.48, 0.0, 15.23], [4.44, 0.0, 15.23], [2.96, 4.73, 16.71], [0.0, 1.98, 16.71], [2.96, 0.0, 16.71], [2.96, 2.12, 16.71], [0.0, 4.6, 16.71], [4.44, 0.0, 18.19], [1.48, 0.0, 18.19], [0.0, 4.73, 19.67], [2.96, 1.98, 19.67], [0.0, 0.0, 19.67], [0.0, 2.12, 19.67], [2.96, 4.6, 19.67], [1.48, 0.0, 21.15], [4.44, 0.0, 21.15], [2.97, 4.71, 22.57], [0.01, 2.04, 22.54], [2.96, 0.01, 22.63], [2.95, 2.11, 22.57], [-0.01, 4.62, 22.6], [4.63, -0.01, 23.92], [1.82, 13.44, 24.38], [0.05, 4.58, 25.61], [3.01, 2.15, 25.62], [5.9, 0.01, 25.38], [0.16, 2.04, 25.21], [3.12, 4.69, 25.26], [4.43, 13.38, 26.88], [1.03, 6.72, 6.77], [2.83, 11.38, 7.85], [5.79, 8.77, 7.85], [2.68, 6.72, 7.82], [3.14, 8.74, 7.81], [0.18, 11.41, 7.8], [4.57, 6.72, 9.2], [1.64, 6.71, 9.49], [0.02, 11.46, 10.81], [2.97, 8.69, 10.81], [5.88, 6.72, 10.77], [0.0, 8.84, 10.76], [2.95, 11.3, 10.76], [1.48, 6.72, 12.28], [4.44, 6.72, 12.28], [2.96, 11.45, 13.75], [0.0, 8.7, 13.75], [2.96, 6.72, 13.75], [2.96, 8.83, 13.75], [0.0, 11.31, 13.75], [4.44, 6.72, 15.23], [1.48, 6.72, 15.23], [5.91, 11.45, 16.71], [2.96, 8.7, 16.71], [5.91, 6.72, 16.71], [5.91, 8.83, 16.71], [2.96, 11.31, 16.71], [1.48, 6.72, 18.19], [4.44, 6.72, 18.19], [2.96, 11.45, 19.67], [5.91, 8.7, 19.67], [2.96, 6.72, 19.67], [2.96, 8.83, 19.67], [5.91, 11.31, 19.67], [4.44, 6.72, 21.15], [1.48, 6.72, 21.15], [0.02, 11.4, 22.54], [2.97, 8.73, 22.58], [5.9, 6.73, 22.65], [5.9, 8.82, 22.56], [2.94, 11.33, 22.6], [1.61, 6.74, 24.0], [4.69, 6.73, 24.35], [3.01, 11.31, 25.58], [0.05, 8.87, 25.7], [2.89, 6.72, 25.47], [3.12, 8.75, 25.32], [0.2, 11.4, 25.22], [1.41, 6.67, 26.99], [1.68, 6.64, 54.62], [1.65, -0.07, 54.62], [4.6, 6.64, 54.59], [4.66, -0.08, 54.59], [1.76, 3.27, 53.07], [1.59, 9.99, 53.07], [0.15, 1.99, 53.44], [3.19, 8.7, 53.45], [3.12, 6.7, 53.34], [0.21, -0.01, 53.34], [3.19, 11.27, 53.49], [0.16, 4.55, 53.49], [0.19, 6.56, 53.47], [3.14, 13.28, 53.46], [0.15, 11.35, 53.5], [3.19, 4.64, 53.5], [3.2, 1.92, 53.52], [0.14, 8.64, 53.52], [4.7, 9.99, 52.88], [4.56, 3.28, 52.88], [4.64, 6.61, 51.94], [4.61, 13.33, 51.94], [1.64, 6.63, 51.96], [1.7, 13.34, 51.96], [1.61, 3.26, 51.22], [1.72, 9.97, 51.22], [4.63, 3.28, 51.06], [4.63, 10.0, 51.06], [4.46, 13.33, 49.88], [4.8, 6.61, 49.88], [0.13, 8.15, 49.86], [3.19, 1.43, 49.86], [3.18, 11.81, 49.82], [0.17, 5.1, 49.81], [2.96, 3.38, 49.64], [0.38, 10.09, 49.64], [0.19, 12.02, 49.87], [3.14, 5.31, 49.87], [0.34, 3.12, 49.63], [3.0, 9.84, 49.62], [3.17, 7.92, 49.88], [0.18, 1.2, 49.88], [1.54, 6.63, 49.62], [1.8, 13.34, 49.62], [4.63, 3.26, 48.3], [4.63, 9.97, 48.3], [1.64, 3.26, 48.15], [1.7, 9.98, 48.15], [4.66, -0.06, 47.83], [4.59, 6.65, 47.83], [1.67, -0.05, 47.69], [1.67, 6.67, 47.69], [4.79, 10.02, 46.38], [4.46, 3.31, 46.38], [3.12, 8.71, 46.27], [0.21, 2.0, 46.27], [0.03, 0.09, 46.29], [3.31, 6.81, 46.29], [0.21, 4.64, 46.26], [3.13, 11.35, 46.26], [3.33, 13.26, 46.29], [5.93, 6.55, 46.29], [3.07, 4.83, 46.26], [0.25, 11.54, 46.26], [0.28, 8.5, 46.25], [3.07, 1.79, 46.25], [1.81, 3.32, 46.08], [1.53, 10.03, 46.08], [1.66, -0.06, 44.91], [1.68, 6.66, 44.9], [4.68, -0.05, 44.72], [4.58, 6.67, 44.72], [4.58, 9.96, 44.35], [4.68, 3.25, 44.35], [1.68, 9.98, 44.17], [1.66, 3.26, 44.17], [1.53, 6.6, 43.0], [1.81, 13.31, 43.0], [3.05, 1.42, 42.83], [0.28, 8.13, 42.82], [0.26, 5.1, 42.81], [3.09, 11.81, 42.81], [5.92, 10.09, 42.78], [3.33, 3.37, 42.78], [3.13, 5.28, 42.81], [0.21, 11.99, 42.81], [3.31, 9.82, 42.78], [0.03, 3.11, 42.78], [0.22, 1.21, 42.81], [3.12, 7.92, 42.8], [4.47, 13.34, 42.69], [4.79, 6.61, 42.69], [1.67, 9.97, 41.38], [1.67, 3.25, 41.38], [4.59, 9.98, 41.24], [4.66, 3.27, 41.24], [1.7, 6.65, 40.92], [1.64, -0.07, 40.92], [4.63, 6.66, 40.78], [4.63, -0.05, 40.78], [1.83, 3.3, 39.47], [1.51, 10.03, 39.47], [2.99, 6.81, 39.38], [0.35, 0.09, 39.38], [0.16, 1.99, 39.35], [3.17, 8.71, 39.36], [3.17, 11.35, 39.35], [0.18, 4.64, 39.35], [0.37, 6.55, 39.38], [2.97, 13.26, 39.38], [0.11, 11.54, 39.35], [3.21, 4.82, 39.35], [3.24, 1.79, 39.34], [0.11, 8.51, 39.34], [4.76, 10.03, 39.16], [4.49, 3.32, 39.16], [4.62, 6.65, 37.99], [4.64, -0.06, 37.99], [1.72, 6.67, 37.81], [1.62, -0.05, 37.81], [1.62, 3.25, 37.44], [1.72, 9.97, 37.44], [4.64, 3.27, 37.26], [4.62, 9.98, 37.26], [4.49, 13.32, 36.08], [4.77, 6.6, 36.08], [0.09, 8.13, 35.91], [3.23, 1.41, 35.91], [3.22, 11.81, 35.9], [0.14, 5.1, 35.9], [2.96, 3.37, 35.87], [0.38, 10.08, 35.87], [0.18, 11.99, 35.9], [3.16, 5.28, 35.9], [0.35, 3.11, 35.87], [2.99, 9.83, 35.87], [3.18, 7.92, 35.9], [0.17, 1.21, 35.89], [1.51, 6.62, 35.78], [1.83, 13.32, 35.78], [4.63, 3.26, 34.47], [4.63, 9.97, 34.47], [1.64, 3.26, 34.33], [1.7, 9.98, 34.33], [4.66, -0.06, 34.01], [4.59, 6.65, 34.01], [1.67, -0.05, 33.86], [1.67, 6.67, 33.87], [4.78, 10.03, 32.47], [4.5, 3.27, 32.54], [3.11, 8.68, 32.43], [0.23, 1.98, 32.43], [5.92, 0.06, 32.48], [3.28, 6.8, 32.48], [0.21, 4.6, 32.39], [3.11, 11.34, 32.42], [3.35, 13.23, 32.49], [0.05, 6.54, 32.5], [3.12, 4.8, 32.42], [0.28, 11.58, 32.46], [0.24, 8.45, 32.39], [3.08, 1.77, 32.41], [1.84, 3.29, 32.34], [1.48, 10.01, 32.31], [1.69, -0.05, 31.15], [1.72, 6.61, 30.97], [4.66, -0.03, 30.86], [4.6, 6.61, 30.96], [4.38, 9.98, 30.39], [4.6, 3.22, 30.39], [1.82, 10.03, 30.32], [1.53, 3.17, 30.36], [1.59, 6.6, 28.98], [1.84, 13.35, 29.35], [3.12, 1.39, 28.87], [0.23, 8.16, 29.05], [0.21, 5.08, 28.92], [3.07, 11.89, 28.79], [0.1, 10.14, 29.32], [3.01, 3.43, 28.99], [3.29, 5.32, 28.84], [0.28, 12.06, 28.95], [3.07, 9.78, 28.76], [0.03, 3.05, 28.91], [0.35, 1.12, 28.67], [3.31, 7.86, 28.68], [4.49, 13.32, 28.81], [4.88, 6.61, 29.12], [1.56, 9.98, 27.69], [1.6, 3.31, 27.63], [4.65, 10.09, 27.75], [4.52, 3.23, 27.62]], "largest_force_eV_per_A": 0.058}, "notes_on_the_results": {"warnings": ["Ba₂ZrO₄'s bare levels, and so the dipole, are those of its partly filled plane, and may be far from a real surface's. So may the line-up, where the crystals hardly bond.", "In the slab of NbO₂, the elements' potentials have shifted from the bulk's by amounts that differ by 0.26 eV, and their mean places its edges.", "Alone, the slab of NbO₂ has states deep in its gap, as a face that isn't fully reconstructed does. Its bare levels, the dipole and the work may therefore be far from a real surface's, and so may the line-up where the crystals hardly bond.", "The joined cell has next to no gap in r²SCAN, so the offsets depend on how the states there are filled."]}, "run_times": ["structure search with the learned potential PET-MAD and D3 (290 atoms): 695 s on 16 vCPUs (Intel Xeon).", "r²SCAN+rVV10 potentials and edges of a bulk crystal in our DFT code, 2 runs (7 to 48 atoms): 8 to 22 s each on 16 vCPUs (AMD EPYC).", "HSE06 band edges of a bulk crystal in our DFT code (7 atoms): 9 s on 16 vCPUs (AMD EPYC).", "HSE06 band edges of a bulk crystal in our DFT code (48 atoms): 22 s on 60 vCPUs (AMD EPYC).", "r²SCAN+rVV10 relaxation of a slab in our DFT code, 2 runs (290 atoms): 1,546 to 2,470 s each on 60 vCPUs (Intel Xeon).", "r²SCAN+rVV10 single point of a slab in our DFT code, 2 runs (290 atoms): 243 to 569 s each on 60 vCPUs (Intel Xeon).", "r²SCAN+rVV10 relaxation of a slab in our DFT code, 3 runs (98 to 192 atoms): 254 to 1,356 s each on 16 vCPUs (Intel Xeon).", "r²SCAN+rVV10 single point of a slab in our DFT code, 3 runs (98 to 192 atoms): 79 to 220 s each on 16 vCPUs (Intel Xeon)."]}